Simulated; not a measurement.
{"subject": "Diffusion of O along the Σ11 (332)[1-10] symmetric tilt boundary of Cu (fcc)", "series": ["Solutes and the host's own atoms diffusing along the Σ11 (332)[1-10] symmetric tilt boundary of Cu (fcc), in which the moving element changes", "Diffusion of O along grain boundaries of Cu (fcc), in which the boundary changes", "Diffusion of O along the Σ11 (332)[1-10] symmetric tilt boundary of metals, in which the host changes"], "method": "Plane-wave PAW r²SCAN, at a cutoff of 540 eV, with no spin–orbit coupling, zero-point energy, tunnelling or entropy. The periodic cell has 248 sites and one defect, 10.1 Å from its images. Its size is fixed, as are the atoms at its second boundary, 12.1 Å away. The perfect crystal's cell has 108 sites, and meshes that are about as dense. A learned potential proposed the defect's forms and the hops between them, some of several atoms at once, within about 4.5 Å of the boundary. An optimiser of ours then relaxed on r²SCAN's forces the forms that might be lowest, and the forms and saddles of the lowest routes, aiming at 0.03 eV/Å, on 4 k-points and with a Gaussian smearing of 0.25 eV. Those runs had no spin. Hops in which atoms pass from site to site in a ring round the cell were left out. Each relaxed hop was traced from end to end, in steps that move no atom by more than about 1 Å, so a short one may have no points but its ends and its top. No frequencies were calculated. Each energy is a single point on 21 k-points, with a search for lower electronic states, extrapolated from a smearing of 0.15 eV. There the program solves a few k-points and interpolates to the rest, and the search's trials take a coarser mesh. The other methods are such single points on r²SCAN's deciding structures, on 21 k-points, scaled to their own volume of Cu: PBEsol (510 eV, lengths × 0.9964) and RPBE (510 eV, lengths × 1.0269). Lengths, charges and moments are r²SCAN's. A route is a chain of hops that carries O on without end, at least partly along the named direction, and its migration barrier is its highest point over that defect's lowest form. Each activation energy counts from the lowest state in its own cell, so where the boundary binds the mover it can have a higher one than the crystal and still carry more. An activation energy adds the cost of forming that defect from the lowest state of O in the same cell, with the host's atoms taken from or given to the perfect crystal. O was made to travel only as an interstitial.", "known_errors": "In random cases without a gap, a second search, twice as hard and on another potential, changed the easiest direction's value by 0.03 eV on average (2% of the mean value), and by over 0.1 eV in 4 of 32, and the other direction's by 0.02 eV on average (1% of the mean value), and by over 0.1 eV in 3 of 32. In tests, mostly of metals' grain boundaries, a new search in a cell of about twice the area changed the easiest direction's value by 0.15 eV on average (8% of the mean value), and by over 0.1 eV in 7 of 12, and the other direction's by 0.13 eV on average (6% of the mean value), and by over 0.1 eV in 3 of 11. One ordered boundary or interface at 0 K isn't a real one, which is more disordered and has many routes.", "lab_check": "This sort missed its lab check, of activation energies in metals. Differences between guests in one metal were off by 0.41 eV, or 148% of their measured size. Differences between metals' self-diffusion were off by 0.50 eV, or 54% of their measured size. Most guests' measurements are of the triple product, which includes segregation, and were compared with the route's top over the guest in the perfect crystal. The median of three of our higher-energy boundaries stood for a polycrystal. Each was taken in its easiest direction, though a real polycrystal needs the harder ones too.", "clean_boundary": {"method": "r²SCAN", "crystal": "fcc", "sigma": 11, "disorientation_deg": 50.48, "energy_J_m2": 0.771, "excess_volume_A": 0.24, "work_of_separation_J_m2": 2.65, "roomiest_hole_radius_A": 2.02, "roomiest_hole_radius_in_the_bulk_A": 1.79, "repeat_in_coincidence_cells": 1, "found_by": "A search of 1,352 trials on interatomic potentials, ranked by the learned PET-MAD, varied the grains' slide, the boundary's number of atoms and its repeat, at the crystal's composition. r²SCAN relaxed the lowest candidates, and this is the lowest of those that ended soundly, or the simplest that ties with it."}, "in_the_perfect_crystal": [{"defect": "O on a site", "searched": {"PET-MAD": {"starts": 5, "forms": 1}, "r²SCAN": {"forms": 1}}, "forms": [{"form": "A", "O": {"neighbours_A": {"Cu": [2.0, 2.0, 2.0, 2.0]}, "next_atom_beyond_those_A": 2.66, "Voronoi_volume_A3": 10.8, "from_the_nearest_Cu_site_A": 0.98, "Bader_charge_e": -1.06}, "over_the_lowest_form_eV": {"r²SCAN": 0.0}}], "lowest_form_over_the_lowest_state_of_O_here_eV": {"r²SCAN": 0.28, "PBEsol": 0.25, "RPBE": 0.21}}, {"defect": "O as an interstitial", "searched": {"PET-MAD": {"starts": 23, "forms": 2, "paths": 8}, "r²SCAN": {"forms": 2, "paths": 1}}, "forms": [{"form": "A", "O": {"neighbours_A": {"Cu": [1.96, 1.96, 1.96, 1.97, 1.97, 1.97]}, "next_atom_beyond_those_A": 3.13, "Voronoi_volume_A3": 7.6, "Bader_charge_e": -1.17}, "over_the_lowest_form_eV": {"r²SCAN": 0.0}}, {"form": "B", "O": {"neighbours_A": {"Cu": [1.85, 1.85, 1.85, 1.85]}, "next_atom_beyond_those_A": 2.99, "Voronoi_volume_A3": 9.1, "Bader_charge_e": -1.09}, "over_the_lowest_form_eV": {"r²SCAN": 0.46}}], "lowest_form_over_the_lowest_state_of_O_here_eV": {"r²SCAN": 0.0, "PBEsol": 0.0, "RPBE": 0.0}, "main_hops": [{"hop": 1, "between_forms": ["A", "B"], "atoms_that_move_A": [["O", 1.54]], "O_at_the_top": {"neighbours_A": {"Cu": [1.84, 1.84, 1.85, 2.1]}, "next_atom_beyond_those_A": 2.49, "Voronoi_volume_A3": 8.6, "Bader_charge_e": -1.1}, "top_over_its_two_ends_eV": {"r²SCAN": [0.59, 0.14]}, "top_over_the_lowest_form_eV": {"r²SCAN": 0.59}}], "lowest_route_in_any_direction": {"hops_in_a_repeat": 2, "repeat_A": 2.53, "highest_hop": 1, "migration_barrier_eV": {"r²SCAN": 0.59, "PBEsol": 0.57, "RPBE": 0.47}}}], "at_the_boundary": [{"defect": "O on a site", "searched": {"PET-MAD": {"starts": 27, "forms": 14}, "r²SCAN": {"forms": 2}}, "forms": [{"form": "A", "O": {"height_A": 0.53, "neighbours_A": {"Cu": [2.01, 2.04, 2.09, 2.12, 2.19, 2.2, 2.31]}, "next_atom_beyond_those_A": 3.17, "Voronoi_volume_A3": 9.4, "from_the_nearest_Cu_site_A": 1.98, "Bader_charge_e": -1.13}, "over_the_lowest_form_eV": {"r²SCAN": 0.0}}, {"form": "B", "O": {"height_A": 0.92, "neighbours_A": {"Cu": [1.92, 1.94, 1.94, 1.97]}, "next_atom_beyond_those_A": 2.92, "Voronoi_volume_A3": 11.3, "from_the_nearest_Cu_site_A": 1.37, "Bader_charge_e": -1.07}, "over_the_lowest_form_eV": {"r²SCAN": 0.02}}], "lowest_form_over_the_lowest_state_of_O_here_eV": {"r²SCAN": 0.37, "PBEsol": 0.44, "RPBE": 0.27}}, {"defect": "O as an interstitial", "searched": {"PET-MAD": {"starts": 91, "forms": 30, "paths": 184}, "r²SCAN": {"forms": 4, "paths": 5, "further_tops_looked_at": 8}}, "forms": [{"form": "A", "O": {"height_A": 0.5, "neighbours_A": {"Cu": [2.08, 2.08, 2.13, 2.13, 2.13, 2.14, 2.46, 2.46]}, "next_atom_beyond_those_A": 3.29, "Voronoi_volume_A3": 8.9, "Bader_charge_e": -1.12}, "over_the_lowest_form_eV": {"r²SCAN": 0.0}}, {"form": "B", "O": {"height_A": 0.1, "neighbours_A": {"Cu": [1.89, 1.89, 1.93, 1.93]}, "next_atom_beyond_those_A": 2.75, "Voronoi_volume_A3": 10.2, "Bader_charge_e": -1.09}, "over_the_lowest_form_eV": {"r²SCAN": 0.14}}, {"form": "C", "O": {"height_A": 0.52, "neighbours_A": {"Cu": [1.92, 1.97, 1.98, 2.01, 2.01, 2.1]}, "next_atom_beyond_those_A": 3.03, "Voronoi_volume_A3": 8.1, "Bader_charge_e": -1.16}, "over_the_lowest_form_eV": {"r²SCAN": 0.58}}, {"form": "D", "O": {"height_A": 0.9, "neighbours_A": {"Cu": [1.97, 1.99, 2.04, 2.09, 2.09]}, "next_atom_beyond_those_A": 2.46, "Voronoi_volume_A3": 9.5, "Bader_charge_e": -1.09}, "host_atoms_well_off_their_sites": 1, "over_the_lowest_form_eV": {"r²SCAN": 1.11}}], "lowest_form_over_the_lowest_state_of_O_here_eV": {"r²SCAN": 0.0, "PBEsol": 0.0, "RPBE": 0.0}, "main_hops": [{"hop": 1, "between_forms": ["A", "B"], "atoms_that_move_A": [["O", 1.48]], "O_at_the_top": {"height_A": 0.3, "neighbours_A": {"Cu": [1.9, 1.92, 1.95]}, "next_atom_beyond_those_A": 2.38, "Voronoi_volume_A3": 9.9, "Bader_charge_e": -1.09}, "top_over_its_two_ends_eV": {"r²SCAN": [0.28, 0.14]}, "top_over_the_lowest_form_eV": {"r²SCAN": 0.28}}, {"hop": 2, "between_forms": ["B", "C"], "atoms_that_move_A": [["O", 1.67]], "O_at_the_top": {"height_A": 0.37, "neighbours_A": {"Cu": [1.84, 1.89, 1.89]}, "next_atom_beyond_those_A": 2.36, "Voronoi_volume_A3": 9.6, "Bader_charge_e": -1.11}, "top_over_its_two_ends_eV": {"r²SCAN": [0.68, 0.24]}, "top_over_the_lowest_form_eV": {"r²SCAN": 0.82}}, {"hop": 3, "between_forms": ["D", "C"], "atoms_that_move_A": [["O", 2.12], ["Cu", 1.3]], "O_at_the_top": {"height_A": 0.39, "neighbours_A": {"Cu": [1.98, 1.99, 2.05, 2.14, 2.34, 2.34, 2.44]}, "next_atom_beyond_those_A": 2.72, "Voronoi_volume_A3": 9.3, "Bader_charge_e": -1.09}, "top_over_its_two_ends_eV": {"r²SCAN": [0.1, 0.64]}, "top_over_the_lowest_form_eV": {"r²SCAN": 1.22}}, {"hop": 4, "between_forms": ["A", "D"], "atoms_that_move_A": [["O", 2.35], ["Cu", 1.44]], "O_at_the_top": {"height_A": 0.3, "neighbours_A": {"Cu": [1.94, 1.98, 2.07, 2.16, 2.24, 2.43]}, "next_atom_beyond_those_A": 2.73, "Voronoi_volume_A3": 10.1, "Bader_charge_e": -1.08}, "top_over_its_two_ends_eV": {"r²SCAN": [1.24, 0.12]}, "top_over_the_lowest_form_eV": {"r²SCAN": 1.24}}], "lowest_route_along_[1-10]": {"hops_in_a_repeat": 2, "repeat_A": {"[1-10]": 2.53, "[11-3]": 0.0}, "highest_hop": 1, "migration_barrier_eV": {"r²SCAN": 0.28, "PBEsol": 0.29, "RPBE": 0.2}}, "lowest_route_along_[11-3]": {"hops_in_a_repeat": 8, "repeat_A": {"[1-10]": 5.06, "[11-3]": 11.86}, "highest_hop": 4, "migration_barrier_eV": {"r²SCAN": 1.24, "PBEsol": 1.28, "RPBE": 1.06}}}], "result": {"in the perfect crystal": {"carried_in_r²SCAN_by": "O as an interstitial", "activation_energy_eV": {"r²SCAN": 0.59, "PBEsol": 0.57, "RPBE": 0.47}}, "along [1-10]": {"carried_in_r²SCAN_by": "O as an interstitial", "activation_energy_eV": {"r²SCAN": 0.28, "PBEsol": 0.29, "RPBE": 0.2}}, "along [11-3]": {"carried_in_r²SCAN_by": "O as an interstitial", "activation_energy_eV": {"r²SCAN": 1.24, "PBEsol": 1.28, "RPBE": 1.06}}, "segregation_energy_eV_negative_if_bound": {"r²SCAN": -1.0, "PBEsol": -1.06, "RPBE": -0.84}, "easiest_top_over_the_lowest_state_in_the_perfect_crystal_eV": {"r²SCAN": -0.72, "PBEsol": -0.77, "RPBE": -0.64}, "easiest_direction_less_the_perfect_crystal_eV": {"r²SCAN": -0.32, "PBEsol": -0.28, "RPBE": -0.27}, "agreement": "The methods agree on the sign. In r²SCAN, PBEsol and RPBE the activation energy is lower along the boundary. They span 0.05 eV, or 16% of the largest.", "with_the_segregation_energy_counted": {"about": "That difference plus the segregation energy is the change in the activation energy of the flux of O, while it's dilute and in equilibrium with the perfect crystal. A strongly bound one soon fills its sites, and then gains less.", "easiest_direction_less_the_perfect_crystal_eV": {"r²SCAN": -1.31, "PBEsol": -1.34, "RPBE": -1.1}, "agreement": "The methods agree on the sign. In r²SCAN, PBEsol and RPBE that flux has a lower activation energy along the boundary. They span 0.24 eV, or 18% of the largest."}, "log10_rates": {"about": "The common logarithm of (kT/h) exp(−E/kT), per second, with that activation energy as E. The prefactor is assumed, and entropies and correlation are left out, so it may be off by a few powers of ten.", "at_100_C": {"easiest direction": {"r²SCAN": 9.1, "PBEsol": 9.0, "RPBE": 10.2, "spread": 1.2}, "perfect crystal": {"r²SCAN": 4.9, "PBEsol": 5.2, "RPBE": 6.5, "spread": 1.6}}, "at_400_C": {"easiest direction": {"r²SCAN": 11.1, "PBEsol": 11.0, "RPBE": 11.6, "spread": 0.6}, "perfect crystal": {"r²SCAN": 8.7, "PBEsol": 8.9, "RPBE": 9.6, "spread": 0.9}}}}, "structures": {"of": "O as an interstitial, at the boundary, relaxed in r²SCAN", "cell_A": [[10.1135, 0.0, 0.0], [5.0567, 11.8591, 0.0], [0.0, 0.0, 24.1077]], "boundary_at_z_A": 12.05, "symbols": "Cu Cu Cu Cu Cu Cu Cu Cu Cu Cu Cu Cu Cu Cu Cu Cu Cu Cu Cu Cu Cu Cu Cu Cu Cu Cu Cu Cu Cu Cu Cu Cu Cu Cu Cu Cu Cu Cu Cu Cu Cu Cu Cu Cu Cu Cu Cu Cu Cu Cu Cu Cu Cu Cu Cu Cu Cu Cu Cu Cu Cu Cu Cu Cu Cu Cu Cu Cu Cu Cu Cu Cu Cu Cu Cu Cu Cu Cu Cu Cu Cu Cu Cu Cu Cu Cu Cu Cu Cu Cu Cu Cu Cu Cu Cu Cu Cu Cu Cu Cu Cu Cu Cu Cu Cu Cu Cu Cu Cu Cu Cu Cu Cu Cu Cu Cu Cu Cu Cu Cu Cu Cu Cu Cu Cu Cu Cu Cu Cu Cu Cu Cu Cu Cu Cu Cu Cu Cu Cu Cu Cu Cu Cu Cu Cu Cu Cu Cu Cu Cu Cu Cu Cu Cu Cu Cu Cu Cu Cu Cu Cu Cu Cu Cu Cu Cu Cu Cu Cu Cu Cu Cu Cu Cu Cu Cu Cu Cu Cu Cu Cu Cu Cu Cu Cu Cu Cu Cu Cu Cu Cu Cu Cu Cu Cu Cu Cu Cu Cu Cu Cu Cu Cu Cu Cu Cu Cu Cu Cu Cu Cu Cu Cu Cu Cu Cu Cu Cu Cu Cu Cu Cu Cu Cu Cu Cu Cu Cu Cu Cu Cu Cu Cu Cu Cu Cu Cu Cu Cu Cu Cu Cu Cu Cu Cu Cu Cu Cu O", "lowest_form_A": [[1.26, 0.14, 0.59], [0.0, 2.31, 0.65], [1.26, 4.42, 1.07], [0.0, 6.72, 1.41], [1.26, 8.96, 1.5], [1.26, 3.03, 22.61], [0.0, 0.79, 22.69], [1.26, 10.34, 23.04], [0.0, 8.24, 23.46], [1.26, 6.07, 23.52], [3.79, 0.14, 0.59], [2.53, 2.31, 0.65], [3.79, 4.42, 1.07], [2.53, 6.72, 1.41], [3.79, 8.96, 1.5], [3.79, 3.03, 22.61], [2.53, 0.79, 22.69], [3.79, 10.34, 23.04], [2.53, 8.24, 23.46], [3.79, 6.07, 23.52], [6.32, 0.14, 0.59], [5.06, 2.31, 0.65], [6.32, 4.42, 1.07], [5.06, 6.72, 1.41], [6.32, 8.96, 1.5], [6.32, 3.03, 22.61], [5.06, 0.79, 22.69], [6.32, 10.34, 23.04], [5.06, 8.24, 23.46], [6.32, 6.07, 23.52], [8.85, 0.14, 0.59], [7.58, 2.31, 0.65], [8.85, 4.42, 1.07], [7.58, 6.72, 1.41], [8.85, 8.96, 1.5], [8.85, 3.03, 22.61], [7.58, 0.79, 22.69], [8.85, 10.34, 23.04], [7.58, 8.24, 23.46], [8.85, 6.07, 23.52], [0.0, 10.95, 2.36], [1.26, 1.31, 2.69], [-0.0, 3.46, 2.99], [1.26, 5.65, 3.3], [-0.0, 7.88, 3.58], [1.26, 9.94, 4.18], [-0.0, 0.23, 4.61], [1.26, 2.41, 4.91], [-0.0, 4.6, 5.22], [1.26, 6.79, 5.52], [-0.0, 8.9, 6.02], [1.27, 11.02, 6.51], [-0.0, 1.35, 6.83], [1.26, 3.52, 7.13], [-0.0, 5.71, 7.44], [1.26, 7.86, 7.87], [-0.0, 9.95, 8.42], [1.26, 0.29, 8.74], [-0.0, 2.48, 9.06], [1.26, 4.61, 9.35], [-0.0, 6.79, 9.67], [1.32, 8.93, 10.42], [-0.0, 11.12, 10.63], [1.27, 1.5, 10.97], [-0.0, 3.59, 11.41], [1.29, 5.7, 11.48], [1.26, 11.7, 12.65], [-0.0, 9.56, 12.74], [1.3, 7.39, 13.19], [-0.0, 5.1, 13.49], [1.26, 2.87, 13.55], [-0.0, 0.9, 14.43], [1.26, 10.54, 14.75], [-0.0, 8.39, 15.06], [1.26, 6.18, 15.37], [0.0, 3.95, 15.65], [1.26, 1.91, 16.25], [0.0, 11.62, 16.67], [1.26, 9.44, 16.98], [0.0, 7.26, 17.28], [1.27, 5.06, 17.59], [-0.0, 2.95, 18.09], [1.26, 0.84, 18.59], [-0.0, 10.51, 18.9], [1.26, 8.33, 19.2], [-0.0, 6.15, 19.5], [1.26, 4.0, 19.93], [-0.0, 1.94, 20.53], [1.26, 11.58, 20.81], [0.0, 9.38, 21.12], [1.26, 7.23, 21.41], [0.0, 5.01, 21.75], [2.53, 10.95, 2.36], [3.79, 1.31, 2.69], [2.53, 3.45, 2.98], [3.79, 5.65, 3.3], [2.53, 7.88, 3.58], [3.79, 9.94, 4.18], [2.52, 0.23, 4.6], [3.79, 2.42, 4.92], [2.53, 4.6, 5.21], [3.79, 6.79, 5.52], [2.53, 8.9, 6.02], [3.79, 11.01, 6.52], [2.53, 1.34, 6.83], [3.79, 3.53, 7.13], [2.53, 5.71, 7.44], [3.79, 7.86, 7.87], [2.53, 9.93, 8.45], [3.79, 0.29, 8.74], [2.53, 2.48, 9.06], [3.79, 4.62, 9.36], [2.54, 6.82, 9.68], [3.8, 8.84, 10.54], [2.54, 11.09, 10.63], [3.79, 1.51, 10.99], [2.54, 3.6, 11.41], [3.79, 5.78, 11.47], [3.79, 11.72, 12.65], [2.54, 9.54, 12.7], [3.8, 7.44, 13.14], [2.54, 5.12, 13.48], [3.79, 2.88, 13.55], [2.53, 0.9, 14.43], [3.79, 10.54, 14.75], [2.53, 8.4, 15.05], [3.79, 6.2, 15.36], [2.53, 3.96, 15.64], [3.79, 1.91, 16.25], [2.53, 11.62, 16.67], [3.79, 9.44, 16.98], [2.53, 7.26, 17.28], [3.79, 5.07, 17.58], [2.53, 2.95, 18.09], [3.79, 0.84, 18.59], [2.53, 10.51, 18.9], [3.79, 8.33, 19.19], [2.53, 6.15, 19.5], [3.79, 4.0, 19.93], [2.53, 1.94, 20.53], [3.79, 11.57, 20.81], [2.53, 9.38, 21.12], [3.79, 7.23, 21.41], [2.53, 5.01, 21.75], [5.06, 10.95, 2.36], [6.32, 1.31, 2.69], [5.06, 3.45, 2.98], [6.32, 5.65, 3.3], [5.06, 7.88, 3.58], [6.32, 9.94, 4.18], [5.06, 0.24, 4.6], [6.32, 2.42, 4.92], [5.06, 4.6, 5.21], [6.32, 6.79, 5.52], [5.06, 8.9, 6.02], [6.32, 11.01, 6.52], [5.06, 1.35, 6.84], [6.32, 3.53, 7.13], [5.06, 5.71, 7.44], [6.32, 7.86, 7.87], [5.06, 9.92, 8.46], [6.32, 0.29, 8.74], [5.06, 2.48, 9.07], [6.32, 4.62, 9.36], [5.05, 6.84, 9.7], [6.31, 8.84, 10.53], [5.05, 11.08, 10.63], [6.32, 1.51, 10.99], [5.06, 3.61, 11.41], [6.31, 5.78, 11.47], [6.31, 11.72, 12.65], [5.06, 9.54, 12.69], [6.31, 7.44, 13.13], [5.05, 5.12, 13.48], [6.32, 2.88, 13.55], [5.06, 0.9, 14.42], [6.32, 10.54, 14.75], [5.06, 8.4, 15.05], [6.32, 6.2, 15.36], [5.06, 3.96, 15.64], [6.32, 1.91, 16.25], [5.06, 11.62, 16.67], [6.32, 9.44, 16.98], [5.06, 7.26, 17.27], [6.32, 5.07, 17.58], [5.06, 2.96, 18.08], [6.32, 0.84, 18.59], [5.06, 10.51, 18.9], [6.32, 8.33, 19.19], [5.06, 6.15, 19.5], [6.32, 4.0, 19.93], [5.06, 1.95, 20.53], [6.32, 11.58, 20.81], [5.06, 9.38, 21.13], [6.32, 7.23, 21.41], [5.06, 5.01, 21.75], [7.58, 10.95, 2.36], [8.85, 1.31, 2.69], [7.58, 3.45, 2.98], [8.85, 5.65, 3.3], [7.58, 7.88, 3.58], [8.85, 9.94, 4.18], [7.59, 0.24, 4.6], [8.85, 2.41, 4.91], [7.58, 4.6, 5.21], [8.85, 6.79, 5.52], [7.58, 8.9, 6.02], [8.85, 11.02, 6.51], [7.59, 1.34, 6.83], [8.85, 3.52, 7.13], [7.58, 5.71, 7.44], [8.85, 7.87, 7.87], [7.58, 9.93, 8.45], [8.85, 0.29, 8.74], [7.58, 2.48, 9.06], [8.84, 4.61, 9.35], [7.57, 6.82, 9.69], [8.79, 8.93, 10.42], [7.57, 11.09, 10.63], [8.85, 1.5, 10.97], [7.57, 3.59, 11.41], [8.82, 5.7, 11.48], [8.84, 11.71, 12.65], [7.57, 9.54, 12.7], [8.8, 7.39, 13.19], [7.57, 5.12, 13.48], [8.85, 2.87, 13.55], [7.58, 0.9, 14.43], [8.85, 10.54, 14.75], [7.58, 8.4, 15.05], [8.85, 6.18, 15.37], [7.58, 3.96, 15.64], [8.85, 1.91, 16.25], [7.59, 11.62, 16.67], [8.85, 9.44, 16.98], [7.58, 7.26, 17.27], [8.85, 5.06, 17.59], [7.58, 2.95, 18.09], [8.85, 0.84, 18.59], [7.58, 10.51, 18.9], [8.85, 8.33, 19.19], [7.58, 6.15, 19.5], [8.85, 4.0, 19.93], [7.58, 1.94, 20.53], [8.85, 11.58, 20.81], [7.58, 9.38, 21.12], [8.85, 7.23, 21.41], [7.58, 5.01, 21.75], [-0.0, 7.79, 11.55]], "top_of_the_easiest_route_A": [[1.26, 0.14, 0.59], [0.0, 2.31, 0.65], [1.26, 4.42, 1.07], [0.0, 6.72, 1.41], [1.26, 8.96, 1.5], [1.26, 3.03, 22.61], [0.0, 0.79, 22.69], [1.26, 10.34, 23.04], [0.0, 8.24, 23.46], [1.26, 6.07, 23.52], [3.79, 0.14, 0.59], [2.53, 2.31, 0.65], [3.79, 4.42, 1.07], [2.53, 6.72, 1.41], [3.79, 8.96, 1.5], [3.79, 3.03, 22.61], [2.53, 0.79, 22.69], [3.79, 10.34, 23.04], [2.53, 8.24, 23.46], [3.79, 6.07, 23.52], [6.32, 0.14, 0.59], [5.06, 2.31, 0.65], [6.32, 4.42, 1.07], [5.06, 6.72, 1.41], [6.32, 8.96, 1.5], [6.32, 3.03, 22.61], [5.06, 0.79, 22.69], [6.32, 10.34, 23.04], [5.06, 8.24, 23.46], [6.32, 6.07, 23.52], [8.85, 0.14, 0.59], [7.58, 2.31, 0.65], [8.85, 4.42, 1.07], [7.58, 6.72, 1.41], [8.85, 8.96, 1.5], [8.85, 3.03, 22.61], [7.58, 0.79, 22.69], [8.85, 10.34, 23.04], [7.58, 8.24, 23.46], [8.85, 6.07, 23.52], [0.0, 10.95, 2.36], [1.27, 1.32, 2.69], [0.0, 3.46, 2.98], [1.27, 5.66, 3.3], [0.0, 7.89, 3.58], [1.27, 9.94, 4.17], [0.01, 0.25, 4.59], [1.27, 2.43, 4.91], [0.0, 4.61, 5.21], [1.27, 6.8, 5.51], [0.0, 8.91, 6.01], [1.27, 11.04, 6.47], [0.01, 1.36, 6.83], [1.27, 3.54, 7.14], [0.01, 5.72, 7.44], [1.28, 7.87, 7.84], [-0.01, 9.98, 8.37], [1.27, 0.3, 8.74], [0.01, 2.49, 9.07], [1.27, 4.63, 9.37], [0.0, 6.81, 9.67], [1.35, 8.96, 10.15], [-0.01, 11.12, 10.61], [1.28, 1.51, 10.98], [0.0, 3.6, 11.41], [1.27, 5.75, 11.49], [1.25, 11.67, 12.64], [-0.11, 9.56, 12.8], [1.27, 7.25, 13.36], [-0.02, 5.07, 13.5], [1.25, 2.85, 13.55], [-0.03, 0.87, 14.42], [1.25, 10.52, 14.76], [-0.03, 8.38, 15.1], [1.26, 6.12, 15.44], [-0.01, 3.92, 15.66], [1.24, 1.88, 16.25], [-0.01, 11.6, 16.68], [1.25, 9.43, 17.0], [-0.01, 7.24, 17.3], [1.26, 5.03, 17.63], [-0.01, 2.93, 18.1], [1.25, 0.82, 18.59], [-0.01, 10.5, 18.91], [1.26, 8.32, 19.21], [-0.01, 6.14, 19.52], [1.26, 3.98, 19.94], [-0.01, 1.93, 20.53], [1.26, 11.57, 20.81], [-0.0, 9.37, 21.13], [1.26, 7.23, 21.42], [-0.0, 5.01, 21.75], [2.53, 10.95, 2.35], [3.79, 1.32, 2.68], [2.53, 3.46, 2.98], [3.8, 5.66, 3.3], [2.53, 7.89, 3.58], [3.8, 9.94, 4.17], [2.53, 0.25, 4.59], [3.8, 2.42, 4.91], [2.53, 4.6, 5.21], [3.8, 6.8, 5.52], [2.54, 8.91, 6.0], [3.81, 11.04, 6.49], [2.53, 1.36, 6.83], [3.8, 3.54, 7.14], [2.54, 5.71, 7.43], [3.8, 7.88, 7.88], [2.56, 9.99, 8.36], [3.79, 0.31, 8.73], [2.54, 2.49, 9.07], [3.8, 4.62, 9.36], [2.55, 6.8, 9.67], [3.83, 8.87, 10.46], [2.54, 11.11, 10.6], [3.8, 1.52, 10.99], [2.53, 3.61, 11.41], [3.8, 5.77, 11.48], [3.76, 11.65, 12.64], [2.5, 9.47, 12.65], [3.8, 7.39, 13.18], [2.54, 5.07, 13.5], [3.79, 2.84, 13.54], [2.5, 0.88, 14.42], [3.76, 10.5, 14.74], [2.52, 8.38, 15.1], [3.78, 6.17, 15.38], [2.52, 3.92, 15.66], [3.78, 1.88, 16.24], [2.52, 11.6, 16.67], [3.79, 9.43, 16.99], [2.52, 7.24, 17.3], [3.78, 5.05, 17.59], [2.52, 2.93, 18.09], [3.78, 0.83, 18.59], [2.52, 10.5, 18.9], [3.79, 8.32, 19.2], [2.52, 6.14, 19.52], [3.78, 3.99, 19.93], [2.52, 1.93, 20.53], [3.79, 11.57, 20.81], [2.53, 9.37, 21.13], [3.79, 7.23, 21.42], [2.53, 5.01, 21.76], [5.06, 10.95, 2.36], [6.32, 1.32, 2.68], [5.06, 3.46, 2.98], [6.32, 5.66, 3.3], [5.06, 7.89, 3.58], [6.32, 9.94, 4.18], [5.06, 0.25, 4.58], [6.33, 2.42, 4.91], [5.06, 4.61, 5.22], [6.33, 6.8, 5.53], [5.07, 8.91, 6.03], [6.33, 11.03, 6.51], [5.06, 1.36, 6.83], [6.33, 3.54, 7.14], [5.07, 5.72, 7.45], [6.33, 7.87, 7.88], [5.08, 9.95, 8.43], [6.33, 0.3, 8.73], [5.07, 2.49, 9.07], [6.33, 4.63, 9.36], [5.07, 6.84, 9.71], [6.33, 8.85, 10.51], [5.06, 11.09, 10.62], [6.33, 1.5, 10.99], [5.06, 3.6, 11.41], [6.32, 5.76, 11.48], [6.29, 11.69, 12.64], [5.01, 9.5, 12.67], [6.3, 7.42, 13.14], [5.05, 5.1, 13.48], [6.31, 2.86, 13.56], [5.05, 0.87, 14.42], [6.29, 10.52, 14.74], [5.05, 8.38, 15.06], [6.31, 6.18, 15.36], [5.04, 3.94, 15.64], [6.31, 1.89, 16.24], [5.04, 11.59, 16.66], [6.31, 9.43, 16.98], [5.05, 7.24, 17.28], [6.31, 5.05, 17.58], [5.05, 2.94, 18.08], [6.31, 0.83, 18.59], [5.05, 10.5, 18.9], [6.31, 8.32, 19.19], [5.05, 6.14, 19.5], [6.31, 3.99, 19.93], [5.05, 1.94, 20.53], [6.32, 11.57, 20.82], [5.05, 9.37, 21.13], [6.32, 7.23, 21.41], [5.06, 5.01, 21.75], [7.58, 10.95, 2.36], [8.86, 1.32, 2.69], [7.59, 3.46, 2.99], [8.85, 5.66, 3.3], [7.59, 7.89, 3.58], [8.85, 9.94, 4.17], [7.59, 0.25, 4.58], [8.85, 2.42, 4.92], [7.59, 4.61, 5.22], [8.86, 6.8, 5.53], [7.59, 8.91, 6.03], [8.85, 11.04, 6.49], [7.6, 1.36, 6.83], [8.86, 3.54, 7.14], [7.6, 5.72, 7.45], [8.86, 7.88, 7.88], [7.59, 9.95, 8.44], [8.87, 0.31, 8.73], [7.6, 2.48, 9.08], [8.86, 4.62, 9.36], [7.6, 6.84, 9.72], [8.84, 8.9, 10.45], [7.58, 11.09, 10.63], [8.87, 1.5, 11.0], [7.58, 3.58, 11.41], [8.83, 5.73, 11.48], [8.82, 11.7, 12.64], [7.53, 9.51, 12.68], [8.78, 7.37, 13.19], [7.57, 5.1, 13.48], [8.83, 2.85, 13.55], [7.57, 0.87, 14.42], [8.82, 10.53, 14.76], [7.56, 8.39, 15.05], [8.84, 6.17, 15.38], [7.57, 3.94, 15.65], [8.83, 1.88, 16.24], [7.57, 11.6, 16.67], [8.83, 9.43, 16.99], [7.58, 7.24, 17.27], [8.84, 5.05, 17.59], [7.58, 2.94, 18.09], [8.84, 0.83, 18.59], [7.58, 10.5, 18.91], [8.84, 8.32, 19.2], [7.58, 6.14, 19.5], [8.84, 3.99, 19.93], [7.58, 1.94, 20.53], [8.85, 11.57, 20.82], [7.58, 9.37, 21.13], [8.85, 7.23, 21.42], [7.58, 5.01, 21.75], [0.73, 8.15, 11.76]]}, "run_times": ["search for forms and paths on the learned potential PET-MAD, 13 runs (108 to 249 atoms): 2 to 405 s each on 8 vCPUs (AMD EPYC, Intel Xeon).", "search for forms and paths on the learned potential PET-MAD (249 atoms): 3,899 s on 16 vCPUs (Intel Xeon).", "force constants on the learned potential PET-MAD, from which DFT's optimiser starts, 11 runs (248 to 249 atoms): 88 to 155 s each on 8 vCPUs (AMD EPYC, Intel Xeon).", "r²SCAN relaxations of forms, paths and saddles in the DFT code, 11 runs (248 to 249 atoms): 131 to 3,316 s each on 32 vCPUs (AMD EPYC, AMD EPYC 9755, Intel Xeon 6975P-C).", "r²SCAN single point, with a search for lower electronic states, in the DFT code, 2 runs (248 atoms): 1,704 to 1,967 s each on 32 vCPUs (Intel Xeon 6975P-C).", "PBEsol stresses of the perfect crystal, for its lattice, in the DFT code (1 atoms): 4 s on 16 vCPUs (AMD EPYC).", "PBEsol single point, with a search for lower electronic states, in the DFT code, 2 runs (248 atoms): 1,158 to 1,201 s each on 32 vCPUs (AMD EPYC 9755).", "RPBE stresses of the perfect crystal, for its lattice, in the DFT code (1 atoms): 5 s on 16 vCPUs (AMD EPYC).", "RPBE single point, with a search for lower electronic states, in the DFT code, 2 runs (248 atoms): 1,225 to 1,254 s each on 32 vCPUs (AMD EPYC 9755, Intel Xeon 6975P-C).", "r²SCAN relaxations of forms, paths and saddles in the DFT code, 3 runs (249 atoms): 44 to 202 s each on one H100.", "r²SCAN single point, with a search for lower electronic states, in the DFT code, 13 runs (108 to 249 atoms): 37 to 102 s each on one H100.", "PBEsol single point, with a search for lower electronic states, in the DFT code, 8 runs (108 to 249 atoms): 23 to 57 s each on one H100.", "RPBE single point, with a search for lower electronic states, in the DFT code, 8 runs (108 to 249 atoms): 26 to 58 s each on one H100.", "r²SCAN relaxations of forms, paths and saddles in the DFT code, 4 runs (108 to 109 atoms): 211 to 590 s each on 8 vCPUs (AMD EPYC, Intel Xeon).", "r²SCAN single point, with a search for lower electronic states, in the DFT code (108 atoms): 441 s on 16 vCPUs (AMD EPYC).", "PBEsol single point, with a search for lower electronic states, in the DFT code (108 atoms): 281 s on 16 vCPUs (AMD EPYC).", "RPBE single point, with a search for lower electronic states, in the DFT code (108 atoms): 298 s on 16 vCPUs (AMD EPYC)."]}